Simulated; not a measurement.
{"series": "Adsorption of the hydrides of group 16 on bare anatase TiO₂(101)", "what_changes": "the element", "about": "These values are gathered from the members' own records, and the series may have further members that aren't given here. A pair of members is compared in the methods that have both. The methods disagree on it if two put it in opposite orders, each by more than any stated margin, and it's otherwise too close to tell if one is within that margin. Signs are counted likewise. A percentage is null where the mean size is within the margin. Agreement between methods doesn't show that they're right.", "quantities": [{"quantity": "adsorption energy, in eV", "methods_and_checks": ["Plane-wave PAW DFT, with one adsorbate in a periodic slab's cell. A learned potential proposed the poses, r²SCAN+rVV10 relaxed the best, and the other functionals took its lowest structure, which they relaxed again on metals and left as it was elsewhere, so another form may be lower in them. Each value is for the lowest structure found in which the adsorbate stays whole, counted from the clean slab and the free adsorbate, and is negative for binding. A member that reacted in every start, or in effect in its lowest structure, is missing. Reactions weren't searched for and no barrier was calculated, so a member with no remark on a lower product may be only metastable too. Members can also differ in their cell, as each one's coverage shows, and unlike surfaces in their slab's thickness and in how fully they're ended."], "members": [{"member": "H2O", "note": "0.9 per nm²; O bonded to the surface's Ti at 2.25 Å, hydrogen-bonded", "r²SCAN+rVV10": -1.04, "rev-vdW-DF2": -0.9, "RPBE-D3": -0.85, "HSE06-D3": -0.92, "ωB97M-V": -0.99}, {"member": "H2S", "note": "0.9 per nm²; S bonded to the surface's Ti at 2.79 Å, hydrogen-bonded; its class is unchecked against measurements", "r²SCAN+rVV10": -0.75, "rev-vdW-DF2": -0.66, "RPBE-D3": -0.64, "HSE06-D3": -0.8, "ωB97M-V": -0.71}, {"member": "H2Se", "note": "0.9 per nm²; Se bonded to the surface's Ti at 2.90 Å; its class is unchecked against measurements", "r²SCAN+rVV10": -0.71, "rev-vdW-DF2": -0.62, "RPBE-D3": -0.59, "HSE06-D3": -0.8, "ωB97M-V": -0.68}], "agreement": {"margin": 0.05, "all methods": {"on_each_member's_sign": {"agree": 3, "disagree": 0}, "on_each_pair's_order": {"agree": 2, "disagree": 0, "too_close_to_tell": 1}}, "rev-vdW-DF2 against r²SCAN+rVV10": {"on_each_member's_sign": {"agree": 3, "disagree": 0}, "on_each_pair's_order": {"agree": 2, "disagree": 0, "too_close_to_tell": 1}, "mean_difference": 0.107, "mean_absolute_difference_as_percent_of_the_mean_size": 12.8, "mean_absolute_difference_in_changes_between_members_as_percent_of_their_mean_size": 15.2}, "RPBE-D3 against r²SCAN+rVV10": {"on_each_member's_sign": {"agree": 3, "disagree": 0}, "on_each_pair's_order": {"agree": 2, "disagree": 0, "too_close_to_tell": 1}, "mean_difference": 0.14, "mean_absolute_difference_as_percent_of_the_mean_size": 16.8, "mean_absolute_difference_in_changes_between_members_as_percent_of_their_mean_size": 24.2}, "HSE06-D3 against r²SCAN+rVV10": {"on_each_member's_sign": {"agree": 3, "disagree": 0}, "on_each_pair's_order": {"agree": 2, "disagree": 0, "too_close_to_tell": 1}, "mean_difference": -0.00667, "mean_absolute_difference_as_percent_of_the_mean_size": 10.4, "mean_absolute_difference_in_changes_between_members_as_percent_of_their_mean_size": 63.6}, "ωB97M-V against r²SCAN+rVV10": {"on_each_member's_sign": {"agree": 3, "disagree": 0}, "on_each_pair's_order": {"agree": 2, "disagree": 0, "too_close_to_tell": 1}, "mean_difference": 0.04, "mean_absolute_difference_as_percent_of_the_mean_size": 4.8, "mean_absolute_difference_in_changes_between_members_as_percent_of_their_mean_size": 6.1}}}]}